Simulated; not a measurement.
{"formula": "V3Ir4Al8", "space_group": "Pm-3m", "property": "orbital make-up of the electronic states", "method": {"name": "r²SCAN, with Löwdin's projections of the states", "program": "our DFT code", "known_error": "In our tests on 61 crystals, our DFT code and VASP agreed within 0.05 eV on a centre and 1 point on a share nine times in ten, but another choice of orbitals often changes a share by 10 to 60% of itself, and typically moves a centre by 0.1 eV, or by 0.3 for an early metal's d and 0.7 for a metal's p."}, "notes": ["Our DFT code projects the states on free atoms' orbitals, made orthogonal by Löwdin's method, and our own script averages over energy, so counts and shares are approximate.", "A shell's centre is the mean energy of the middle 80% of its filled states, over all its element's atoms, and its marks are the means around their 10% and 90% points. Its count includes its share of the bonds, so a formally empty shell has one too.", "Energies are from the Fermi level, and states are counted down to −12 eV, or −17 for V 3d and Al 3p. A shell may have gaps between its marks, so its centre is a mean and needn't be a level. Weight in a distant band can pull a mark far out, and the centre too.", "Densities of states are of both spins, and are converged to about 5%, except beside narrow peaks and in dips. Those at the Fermi level are averaged over about 0.1 eV, so beside a steep edge they take in its tail.", "The rest of the states lies in shells that aren't named, such as most elements' outer s, or in no orbital, as between the atoms. Most metals' empty p shells aren't projected on, so their neighbours' counts and shares take in part of that weight.", "These states are calculated without spin–orbit coupling, which would split Ir 5d.", "The remaining notes are on the crystal's structure and ground state.", "r²SCAN can give a metal moments that are too large, or that the real one lacks, and can choose the wrong order."], "values": {"filled_shells": {"V 3d": {"electrons_per_atom": 4.1, "centre_eV": -1.42, "lower_mark_eV": -4.7, "upper_mark_eV": -0.2}, "Ir 5d": {"electrons_per_atom": 8.2, "centre_eV": -3.09, "lower_mark_eV": -5.2, "upper_mark_eV": -1.2}, "Al 3p": {"electrons_per_atom": 2.2, "centre_eV": -3.81, "lower_mark_eV": -7.6, "upper_mark_eV": -0.8}}, "states_at_the_fermi_level_per_eV_per_atom": 0.52, "mean_states_per_eV_per_atom_in_ranges_from_the_fermi_level": {"−1.5 to 0 eV": 0.75, "−0.3 to 0 eV": 0.64, "0 to 0.3 eV": 0.36, "0 to 1.5 eV": 0.23}, "shares_at_the_fermi_level_percent": {"V 3d": 49, "Ir 5d": 23, "Al 3p": 20, "the rest": 8}, "states_at_the_fermi_level_per_eV_per_atom_of_its_element": {"V 3d": 1.29, "Ir 5d": 0.45, "Al 3p": 0.2}}, "structure": {"cell": {"a": 6.012}, "sites": [["V", "3c", 0, 0.5, 0.5], ["Ir", "1b", 0.5, 0.5, 0.5], ["Ir", "3d", 0.5, 0, 0], ["Al", "8g", 0.243, 0.243, 0.243]], "relaxed_in": "r²SCAN", "starting_structure": "a guess, made by putting other elements into another crystal's structure, and relaxing or resizing it with learned potentials"}, "ground_state": {"method": "r²SCAN", "program": "our DFT code", "energy_above_hull_meV_per_atom": 0, "magnetic_order": "ferromagnetic"}, "notes_on_the_results": {"notes": ["Within 1.5 eV of the Fermi level the density of states, per eV and atom and averaged over about 0.1 eV, is highest (0.99) at −0.55 eV. It stays above half of that from −1.83 to +0.03 eV, which reaches beyond those 1.5 eV. Within 1.5 eV of the Fermi level it is lowest (0.13) at +0.80 eV."]}, "run_times": {"this_property": ["Our DFT code, r²SCAN single point with density of states (15 atoms, 6×6×6 k-mesh, 11×11×11 k-mesh for the density of states, spin-polarised): 24 s on 16 vCPUs (AMD EPYC)."]}}